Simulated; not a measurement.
{"series": "Hf in place of Pt at the dislocations of Pt", "what_changes": "the dislocation", "about": "These values are gathered from the members' own records, and the series may have further members that aren't given here. A pair of members is compared in the methods that have both. The methods disagree on it if two put it in opposite orders, each by more than any stated margin, and it's otherwise too close to tell if one is within that margin. Signs are counted likewise. A percentage is null where the mean size is within the margin. Agreement between methods doesn't show that they're right.", "quantities": [{"quantity": "the binding energy at the best place found, in eV (positive for attraction)", "methods_and_checks": ["Plane-wave PAW DFT, on periodic arrays of dislocations 1 to 4 nm apart. PBEsol relaxed the structures, or RPBE those of Fe, Co and Ni, and the other methods are single points. This kind of calculation narrowly missed its check against measurements. r²SCAN gave 9 of 13 bindings within a factor of 1.5 (median error 18%), while H in Al, N in Fe, O in Ta and Ag in Al were 36 to 70% too weak. Differences between like cases had 13 of 16 signs right, but a median error of 53%, where 50% was allowed. That covers only the hosts Al, Fe, Ni, Cu, Ag, Ta and W."], "members": [{"member": "1/2⟨110⟩ edge dislocation"}, {"member": "1/2⟨110⟩ 60° dislocation", "r²SCAN": 0.2, "RPBE": 0.2}]}]}